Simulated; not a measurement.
{"formula": "Mg2Ta2O7", "space_group": "P-1", "property": "lattice thermal conductivity", "of": {"temperature_K": 300}, "method": {"name": "the phonons' Boltzmann equation with three-phonon, four-phonon and isotope scattering, and wave-like tunnelling between branches, on forces from r²SCAN", "program": "The DFT code, phono3py 4.13 and FourPhonon 1.3, with our own scripts for the force constants", "known_error": "In our test of r²SCAN near 300 K on 44 crystals that are bonded in three dimensions, it lay typically 13% above single crystals' measured values and 50% above polycrystals', and one in ten was off by a factor of 2."}, "notes": ["The crystal is taken as perfectly ordered, and any mixing of its elements on one kind of site, as in a solid solution, would usually lower the conductivity, and greatly if their masses differ widely.", "The conductivity is a mean over directions, for the perfect lattice as it is at 0 K, whether or not that survives to this temperature.", "The force constants were fitted to the forces in 142 randomly displaced supercells, with Born charges found by perturbation theory with r²SCAN.", "The strongest bonds set the cubic forces' share, which says little of a loosely held atom.", "The carriers' medians are weighted by the heat that each mode carries, and that of the free path needn't be the product of the other two. These medians follow whichever modes still carry the heat, so more scattering can raise them.", "Branches are counted from the lowest at each wavevector.", "The phonons' mesh has 891 wavevectors, and a listed mode's share of the heat is that of all its equivalent wavevectors together. The modes nearest Γ also stand for the longer waves that the mesh misses, so their shares, and those of the lowest frequencies, depend on the mesh.", "Tunnelling between branches is in the conductivity, and is left out of the shares of the heat and of the medians.", "An element's sites are numbered in the order in which the structure lists them.", "Wavevectors q are in the reciprocal axes of the conventional cell.", "The values leave out spin–orbit coupling.", "The remaining notes are on the crystal's structure and ground state.", "In a wide-gap oxide of Ti, V, Nb, Ta, Mo or W, the gap in r²SCAN is typically 0 to 15% below the measured edge of absorption, by our tests."], "structure": {"cell": {"a": 5.26, "b": 5.095, "c": 5.429, "alpha": 102.3, "beta": 101.92, "gamma": 92.88}, "sites": [["Mg", "2i", 0.034, 0.3414, 0.252], ["Ta", "2i", 0.4194, 0.2073, 0.8087], ["O", "1f", 0.5, 0, 0.5], ["O", "2i", 0.1254, 0.3201, 0.6163], ["O", "2i", 0.2594, 0.9268, 0.9398], ["O", "2i", 0.3279, 0.4743, 0.1276]], "relaxed_in": "r²SCAN", "starting_structure": "a guess, made by putting other elements into another crystal's structure, and relaxing or resizing it with learned potentials"}, "values": {"conductivity_W_per_m_K": 3.9, "conductivity_by_axis_W_per_m_K": {"a": 3.9, "b": 4.2, "c": 3.9}, "principal_conductivities_W_per_m_K": [3.3, 3.7, 4.7], "isotopically_pure_conductivity_W_per_m_K": 3.9, "conductivity_in_100_nm_grains_W_per_m_K": 3.1, "conductivity_by_axis_within_one_100_nm_grain_W_per_m_K": {"a": 3.0, "b": 3.3, "c": 3.1}, "frequency_below_which_heat_is_carried_in_100_nm_grains_cm-1": {"50%": 78, "90%": 355}, "percent_of_heat_by_the_lowest_three_branches_in_100_nm_grains": 60, "lattice_thermal_diffusivity_mm2_per_s": 1.6, "isochoric_heat_capacity_MJ_per_m3_K": 2.43, "heat_carriers": {"median_free_path_nm": 12, "median_speed_km_per_s": 2.7, "median_lifetime_ps": 4.6, "percent_of_heat_capacity_that_carries_half_the_heat": 1.4}, "frequency_below_which_heat_is_carried_cm-1": {"50%": 59, "90%": 313}, "percent_of_heat_by_frequency_cm-1": {"0 to 50": 41, "50 to 100": 27, "100 to 150": 6, "150 to 200": 6, "200 to 250": 5, "250 to 300": 4, "300 to 350": 3, "350 to 400": 2, "400 to 450": 1, "over 450": 4}, "percent_of_heat_by_branch": {"1": 20, "2": 28, "3": 21, "4": 2, "5": 2, "6": 2, "7 to 33": 25}, "modes_that_carry_the_most_heat": [{"branch": 3, "at": "q = (1/9, 0, 0)", "equivalent_wavevectors": 2, "frequency_cm-1": 40, "speed_km_per_s": 5.3, "lifetime_ps": 29, "percent_of_heat": 3.2}, {"branch": 2, "at": "q = (1/9, 0, 0)", "equivalent_wavevectors": 2, "frequency_cm-1": 22, "speed_km_per_s": 4.0, "lifetime_ps": 35, "percent_of_heat": 2.2}, {"branch": 2, "at": "q = (0, 1/11, 0)", "equivalent_wavevectors": 2, "frequency_cm-1": 22, "speed_km_per_s": 3.9, "lifetime_ps": 40, "percent_of_heat": 1.9}, {"branch": 3, "at": "q = (0, 1/11, −1/9)", "equivalent_wavevectors": 2, "frequency_cm-1": 50, "speed_km_per_s": 5.8, "lifetime_ps": 14, "percent_of_heat": 1.7}, {"branch": 3, "at": "q = (0, 0, 1/9)", "equivalent_wavevectors": 2, "frequency_cm-1": 42, "speed_km_per_s": 5.5, "lifetime_ps": 14, "percent_of_heat": 1.6}, {"branch": 1, "at": "q = (1/9, 1/11, −1/9)", "equivalent_wavevectors": 2, "frequency_cm-1": 27, "speed_km_per_s": 3.2, "lifetime_ps": 42, "percent_of_heat": 1.4}, {"branch": 3, "at": "q = (0, 1/11, 0)", "equivalent_wavevectors": 2, "frequency_cm-1": 35, "speed_km_per_s": 5.4, "lifetime_ps": 15, "percent_of_heat": 1.4}, {"branch": 2, "at": "q = (1/9, 0, −1/9)", "equivalent_wavevectors": 2, "frequency_cm-1": 28, "speed_km_per_s": 3.2, "lifetime_ps": 35, "percent_of_heat": 1.3}], "heat_capacity_weighted_anharmonic_linewidth_percent_of_frequency": 3.2, "cubic_forces_at_classical_thermal_displacements_percent_of_harmonic": 14, "four_phonon_percent_of_heat_carrying_phonons_scattering": 8, "tunnelling_percent_of_conductivity": 12}, "ground_state": {"method": "r²SCAN", "program": "dft", "energy_above_hull_meV_per_atom": 41, "magnetic_order": "none"}, "notes_on_the_results": {"notes": ["The direction of the lowest principal value lies 42° from the normal to a and c.", "The conductivity would be 8% higher without four-phonon scattering, and 2% lower in the relaxation-time approximation.", "Our own correction for the longest sound waves, which phono3py's mesh samples poorly, gives 11% of the conductivity.", "The grains' walls are taken to scatter every phonon. The conductivity in grains includes 0.46 W/(m K) of tunnelling, which was calculated again with the walls' scattering added to the modes' widths. The values by axis within one grain include tunnelling.", "Tunnelling isn't calculated again for the mean values without four-phonon scattering and with one isotope of each element, but is held at 0.46 W/(m K).", "By the fitted force constants, the lowest optical mode at Γ is 108 cm⁻¹, with 59% of its kinetic energy on O (34% on O4 and 23% on O2) and 31% on Mg; and the lowest mode of the waves that double the cell, at q = (1/2, 1/2, 0), is 35 cm⁻¹, with 53% of its kinetic energy on Ta, 29% on O (10% on O2) and 19% on Mg. Under 40 cm⁻¹ the fit can be off by tens of cm⁻¹, and can hide a weak instability. A mode can be low because its atoms are heavy, so these shares needn't show which atom is held most loosely.", "A separate calculation of its harmonic spectrum, by frozen waves, found no imaginary mode at its own wavevectors.", "The remaining notes are on the crystal's structure and ground state.", "The crystal's relaxation began in space group P-1 with 22 atoms in the primitive cell, and ended within 0.03 Å of a smaller cell in that group."]}, "run_times": {"this_property": ["Drawing of randomly displaced supercells: 1 s on 4 vCPUs (Intel Xeon).", "r²SCAN single point, 46 runs: from 8 s (33 atoms, 24 k-points) to 14 s (55 atoms, 12 k-points) on 16 vCPUs, summing to 7.8 min.", "r²SCAN single point, 24 runs: from 10 s (33 atoms, 6 k-points) to 29 s (55 atoms, 6 k-points) on 4 vCPUs (AMD EPYC), summing to 7.3 min.", "r²SCAN single point, 76 runs: from 10 s (33 atoms, 6 k-points) to 26 s (55 atoms, 6 k-points) on 4 vCPUs (AMD EPYC), summing to 22 min.", "r²SCAN DFPT permittivity and Born charges with their ground state (11 atoms, 75 k-points, further k-points of its own for the field's response): 9 s on 16 vCPUs (AMD EPYC).", "phono3py and FourPhonon, phonon Boltzmann transport with three-phonon scattering and randomly sampled four-phonon processes, after a fit of force constants to given forces (11 atoms, 891 three-phonon q-points): 9.7 min on 16 vCPUs (AMD EPYC).", "Together these used 6.7 vCPU-hours."]}}